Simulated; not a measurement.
{"title": "Diffusion of In through MoP, as an interstitial", "series": ["Guests in MoP, between the sites", "In in conducting borides, oxides and phosphides, between the sites"], "method": "Plane-wave PAW DFT in our DFT code, in a neutral periodic cell of the ideal crystal, of fixed size, at 0 K, with no zero-point energy or spin–orbit coupling. The learned potential PET-OMat-S 1.0 proposed starting structures, and gives none of the values. r²SCAN relaxed them with quicker settings: a 2×2×2 k-mesh, a smearing of 0.2 eV, coarser grids, larger cores for a host's late metals, and plane waves that fade out around 390 eV. r²SCAN's energies are single points at those structures, on a 5×5×5 mesh (interpolated from a coarser one) with that cutoff at 450 eV and a search for lower electronic and magnetic states, and are extrapolated from a smearing of 0.1 eV to none. PBEsol, RPBE and optB86b-vdW gave single points on the coarse mesh, with spin only where r²SCAN has moments and with those structures stretched to each one's own lattice, and take r²SCAN's correction for the mesh.", "search": "The potential found 11 forms and tried 55 paths between them. r²SCAN then made 14 relaxations, screened the saddles that could matter by single points, and made 5 climbing-image elastic bands, from bent starts. No saddle's vibrations were calculated. The search lets the guest push out a host atom that stays near, but adds no other defect to the ideal crystal. This is diffusion through the perfect lattice, while in a real film grain boundaries are often much faster.", "definitions": "The migration barrier is the highest saddle of the lowest path found on which the guest can travel without end, over the defect's lowest form. The highest saddle over the guest's own element is the solution energy plus the barrier. The guest comes from body-centred tetragonal In. A relaxation volume is by how much the defect would swell the crystal at a fixed shape (which the bulk modulus also assumes), and directions are on the conventional cell's three axes.", "known_errors": "Interstitials' barriers in compounds haven't been checked against measurements. In tests, a final mesh 1.6 times as dense moved 9 barriers by 0.01 eV on average (0.4% of their size, and 0.03 eV at most), and 21 vacancies' formation energies by 0.03 eV on average (1.4% of their size, and 0.13 eV at most). Cells of twice the size moved 14 barriers by 0.09 eV on average (3.0% of their size, and 0.39 eV at most), and 12 vacancies' formation energies by 0.07 eV on average (2.3% of their size, and 0.29 eV at most). VASP in our DFT code's place moved 7 barriers by 0.01 eV on average (0.3% of their size, and 0.02 eV at most), and 4 vacancies' formation energies by 0.01 eV on average (0.3% of their size, and 0.02 eV at most). The search can miss a lower path or form. Of 53 routes that a test searched again, twice as hard and with other potentials, 4 ended with a saddle or a resting form over 0.1 eV lower, and 2 with one that much higher, by up to 23% of the barrier. ", "host": {"name": "MoP", "structure": "WC type", "space_group": "P-6m2 (187)", "r²SCAN lattice constants, Å": [3.236, 3.236, 3.181], "r²SCAN bulk modulus, GPa": 233, "supercell": "128 sites, at least 12.73 Å from their images", "formation energy, eV per atom": {"r²SCAN": -0.71, "PBEsol": -0.76, "RPBE": -0.63, "optB86b-vdW": -0.69}, "r²SCAN mean Bader charges, e": {"Mo": 0.81, "P": -0.81}, "r²SCAN chemical potentials, in eV from the pure elements'": {"Mo-rich": {"Mo": 0.0, "P": -1.41}, "P-rich": {"Mo": -1.41, "P": 0.0}}}, "values": {"migration barrier, eV": {"r²SCAN": 2.14, "PBEsol": 2.26, "RPBE": 2.26, "optB86b-vdW": 2.21}, "solution energy, eV": {"r²SCAN": 7.84, "PBEsol": 7.71, "RPBE": 7.59, "optB86b-vdW": 7.64}, "highest saddle over the guest's own element, eV": {"r²SCAN": 9.98, "PBEsol": 9.98, "RPBE": 9.86, "optB86b-vdW": 9.86}, "directions": "That barrier is for travel within the (0 0 1) plane or any equivalent.", "migration barrier in all three dimensions, eV": {"r²SCAN": 2.7, "PBEsol": 2.91, "RPBE": 2.72, "optB86b-vdW": 2.73}, "with the guest never resting on a host atom's site": {"lowest such form over the lowest of all, eV": {"r²SCAN": 2.01, "PBEsol": 2.18, "RPBE": 2.19, "optB86b-vdW": 2.11}, "migration barrier from that form, eV": {"r²SCAN": 0.68, "PBEsol": 0.73, "RPBE": 0.53, "optB86b-vdW": 0.61}}, "agreement": "r²SCAN, PBEsol, RPBE and optB86b-vdW put the migration barrier from 2.14 to 2.26 eV, a spread of 6% of r²SCAN's value."}, "rates": {"about": "Each is log₁₀ of a rate in s⁻¹, as ν exp(−E/kT) with that functional's energy. ν is 3.8 THz, the frequency in a sine-shaped well of the limiting hop's r²SCAN height, length and mass. That leaves out the entropy and the number of equivalent hops, which can add two or more decades, and an error of 0.1 eV is 0.75 decades at 400 °C.", "one interstitial's passages over the highest saddle": {"100 °C": {"r²SCAN": -16.3, "PBEsol": -18.0, "RPBE": -18.0, "optB86b-vdW": -17.3}, "400 °C": {"r²SCAN": -3.4, "PBEsol": -4.4, "RPBE": -4.3, "optB86b-vdW": -4.0}, "800 °C": {"r²SCAN": 2.6, "PBEsol": 2.0, "RPBE": 2.0, "optB86b-vdW": 2.2}}}, "the lowest form, in r²SCAN": {"form": "The guest is on a site of P, 0.05 Å from its centre. An atom of P (2.5 Å from the guest) lies off the sites, 2.2 Å from an atom of Mo.", "guest's nearest atoms' distances, Å": {"P": [2.53, 3.1, 3.18, 3.21, 3.21], "Mo": [2.59, 2.6, 2.63, 2.63, 2.73, 2.73]}, "guest's Bader charge, e": 0.17, "guest's Bader volume, Å³": 15.7, "guest's moment, μB": 0.0, "relaxation volume, Å³": 26.7, "atoms around the guest (x y z from it, Å)": "P 1.66 -0.96 1.64; Mo -1.72 0.99 -1.66; Mo -1.71 0.99 1.69; Mo 1.79 0.99 -1.65; Mo 0.04 -2.05 -1.65; Mo 1.75 1.25 1.68; Mo -0.21 -2.14 1.68; P 0.04 -0.02 -3.10; P -0.04 0.02 3.18; P -1.59 2.79 0.01; P -3.21 -0.01 0.01; P 1.66 2.87 -0.06; P -1.65 -2.88 -0.06; P 1.66 -2.89 0.00; P 3.33 0.00 0.00"}, "the highest saddle, in r²SCAN": {"on a hop in which": "an atom of P moves 1.76 Å and the guest moves 1.7 Å", "guest's nearest atoms' distances, Å": {"P": [2.28, 2.29, 2.32], "Mo": [2.55, 2.55, 2.61, 2.61, 2.68, 2.68]}, "guest's Bader charge, e": 0.16, "guest's Bader volume, Å³": 13.5, "guest's moment, μB": 0.0, "relaxation volume, Å³": 27.1, "atoms around the guest (x y z from it, Å)": "P 2.21 0.57 0.00; P -2.08 0.97 0.00; P -0.17 -2.32 0.00; Mo -0.19 1.91 1.69; Mo -0.19 1.91 -1.69; Mo 1.64 -1.22 1.64; Mo 1.64 -1.22 -1.64; Mo -1.83 -1.09 1.62; Mo -1.83 -1.09 -1.62"}, "path": {"about": "Energies here are r²SCAN's with the quicker settings, over form A, which is the lowest with the final ones. These hops can be repeated without end, and each round advances the guest by 3.24 Å along [1 1 0] on average.", "forms": {"A": {"energy, eV": 0.0, "form": "The guest is on a site of P, 0.05 Å from its centre. An atom of P (2.5 Å from the guest) lies off the sites, 2.2 Å from an atom of Mo."}, "B": {"energy, eV": 0.77, "form": "The guest is on a site of P, 0.4 Å from its centre. An atom of P (2.3 Å from the guest) lies off the sites, 2.16 Å from an atom of P."}, "C": {"energy, eV": 1.96, "form": "The guest lies off the sites, 1.87 Å from the nearest."}}, "hops": [{"from": "A", "to": "B", "in which": "an atom of P moves 1.64 Å", "top, eV": 1.32}, {"from": "B", "to": "C", "in which": "an atom of P moves 1.76 Å and the guest moves 1.7 Å", "top, eV": 2.08}, {"from": "C", "to": "B", "in which": "an atom of P moves 1.76 Å and the guest moves 1.7 Å", "top, eV": 2.08}, {"from": "B", "to": "A", "in which": "an atom of P moves 1.64 Å", "top, eV": 1.32}]}, "run_times": ["r²SCAN relaxation of the perfect supercell, in our DFT code (128 atoms): 72 s on 16 vCPUs (AMD EPYC).", "r²SCAN single points at the full cutoff, on the fine mesh with a search for lower electronic states, and on the coarse mesh, in our DFT code (128 atoms): 1,116 s on 16 vCPUs (Intel Xeon).", "single points in PBEsol, RPBE, optB86b-vdW, in our DFT code (128 atoms): 131 s on 8 vCPUs (AMD EPYC).", "relaxations of a reference crystal or molecule in each functional, in our DFT code, 8 runs (1 to 8 atoms): 5 to 62 s each on 8 vCPUs (AMD EPYC).", "a search for forms and paths with the learned potential PET-OMat-S 1.0, which only proposes structures (129 atoms): 728 s on 8 vCPUs (Intel Xeon).", "a stretch of the search for the lowest path, which is many r²SCAN relaxations and elastic bands, in our DFT code (129 atoms): 157 s on one H100.", "r²SCAN single points at the full cutoff, on the fine mesh with a search for lower electronic states, and on the coarse mesh, in our DFT code, 4 runs (129 atoms): 33 to 39 s each on one H100.", "single points in PBEsol, RPBE, optB86b-vdW, in our DFT code (129 atoms): 24 s on one H100."]}